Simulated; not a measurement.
{"title": "Electromigration barriers: the Al vacancy in ScAl", "crystal": {"formula": "ScAl", "structure": "CsCl type", "space group": "Pm-3m (221)", "r²SCAN conventional cell's edges in Å, and its angles": [3.37, 3.37, 3.37, 90.0, 90.0, 90.0]}, "method": "Plane-wave PAW DFT in our DFT code, in a periodic cell of 108 sites, at the perfect crystal's lattice at 0 K, with no spin–orbit coupling or zero-point energy. The learned potential PET-MAD proposed the starting structures, and gives none of the values. Structures and vibrations are r²SCAN's, without spin, with 0.25 eV of Gaussian smearing and k-points about 0.22 Å⁻¹ apart. Energies are single points on an interpolated mesh that is three times as fine, extrapolated from 0.15 eV of smearing to none, each with a search for lower electronic and magnetic states at 0.31 Å⁻¹. PBEsol and RPBE take those structures, scaled to their own volumes of the crystal. The smooth cutoff's middle is 360 eV in r²SCAN and 360 eV in the others. Each energy is corrected to zero pressure, by r²SCAN's stress and bulk modulus.", "lab_check": "This method missed its lab check. The main method differed from the measured values of 12 energies of vacancies' formation and migration by 12% on average; 5 elements' activation energies of self-diffusion by 3% on average; 5 elements' diffusion coefficients at high temperatures by a factor of 6.9 on average (all too low); 7 tracers' activation energies in compounds by 27% on average (5 too high); and 4 tracers' diffusion coefficients in compounds by a factor of 110 on average (all too low). Those are in Al, Co, Cu, Mo, MoSi2, Ni2Si, Ni3Al, NiAl, TiAl and W, and we found no firm value for Ru, Rh or Ir. Only the compounds' tracers were outside our limits. Compounds were taken as exactly stoichiometric, though a slight excess of one element can move their energies by more than these misses.", "our_tests": "In r²SCAN, in five or six crystals of high symmetry, cells of over twice the size moved 24 single defects' formation energies by 2% on average (0.13 eV at most), and 10 vacancies' barriers by 2% (0.08 eV). One of those cells' 9 searches for an interstitial missed its lowest form, by 0.2 eV. Denser k-points moved such energies by under 1% on average, and prefactors by up to threefold. A second search, on another potential, repeated 20 of 20 defects' barriers, and VASP's single points differed on 13 by under 1% on average (0.04 eV at most). A search can still miss a lower form or route. ", "about": "As this defect travels it carries 1 Al atom the other way. A migration barrier is the highest saddle of the lowest route found on which the defect advances without end, over the lowest form that has the same atoms, which needn't lie on that route. How much it carries depends on its number too, so the activation energy adds its formation energy, with atoms taken from or given to the bulk. That is an effective energy at 300 °C, with the chemical potentials that the bulk's single defects set at the exact composition. Rates are from classical harmonic transition-state theory, with the forms in equilibrium with each other, and are poor for barriers under about 0.15 eV. All methods use r²SCAN's vibrations of all the free atoms, in which any mode under 1.0 THz counts as that, but for a saddle's unstable one. Diffusion is that of a walk on the listed hops. A hop with no prefactor of its own takes that of r²SCAN's limiting one, and a form with no vibrations of its own takes the entropy of r²SCAN's lowest. The walk's count of parallel paths can be threefold off. The temperatures stand for a working chip, an accelerated test and the hottest step in making its wiring, at zero pressure. The current's force isn't calculated here. Lengths are in Å, volumes in Å³, charges in e and moments in μB. Bader charges are rough, and are left out where the program found their basins unstable.", "search": {"about": "The potential tried hops of near atoms of either element into an empty site, and of two in a chain where one alone fell back. The defect had to stay within about 5 Å across, with at most three further misplaced atoms or empty sites. It sought no saddle over 7 eV. r²SCAN screened the likely hops by single points, and refined the lowest routes by climbing-image elastic bands.", "on the potential": {"forms": 8, "elastic bands": 31}, "in r²SCAN": {"single points": 12, "relaxations": 3, "elastic bands": 2}}, "effective formation energy of its lowest form, eV": {"r²SCAN": 0.94, "PBEsol": 1.09, "RPBE": 0.79, "spread": "0.30 eV, or 32% of their mean size"}, "supercell": [[10.111, 10.111, 0.0], [10.111, 0.0, 10.111], [10.111, -10.111, 0.0]], "perfect crystal, in r²SCAN": {"Al": {"mean Bader charge": -1.28, "mean Bader volume": 25.7}, "Sc": {"mean Bader charge": 1.28, "mean Bader volume": 12.6}}, "forms, with energies over each method's lowest": [{"form": 1, "energy, eV": {"r²SCAN": 0.0, "PBEsol": 0.0, "RPBE": 0.0}, "in r²SCAN": {"parts": [{"part": "Al vacancy", "neighbours": {"Sc": "8 at 2.80", "Al": "6 at 3.38"}, "neighbours in the perfect cell": {"Sc": "8 at 2.92", "Al": "6 at 3.37"}, "neighbours' mean Bader charges": {"Sc": 1.28, "Al": -1.49}}], "structure": {"elements, in order": "Al53Sc54", "positions": [[3.3519, -3.3515, -0.0005], [3.3791, -0.0002, -0.0008], [3.3515, -0.0002, 3.3518], [3.3515, 3.3517, 0.0002], [6.7591, -6.7598, 0.0007], [6.7408, -3.3703, 0.0001], [6.7445, -3.3666, 3.3664], [6.738, 0.0005, -0.0002], [6.7408, 0.0002, 3.3702], [6.7595, 0.0001, 6.7593], [6.7409, 3.3703, 0.0001], [6.7442, 3.3667, 3.3669], [6.76, 6.7593, -0.0001], [10.1111, -6.7327, 0.0005], [10.1113, -6.7599, 3.3516], [10.1109, -3.3729, 0.0001], [10.1109, -3.3698, 3.37], [10.1106, -3.3518, 6.7594], [10.1109, 0.0005, -0.0001], [10.111, 0.0, 3.3729], [10.1107, 0.0004, 6.7321], [10.111, 3.3723, -0.0001], [10.1116, 3.3702, 3.37], [10.1113, 3.3512, 6.7596], [10.1109, 6.7328, -0.0003], [10.1115, 6.7598, 3.3513], [13.4547, -6.7672, 3.344], [13.4778, -6.7439, 6.7443], [13.481, -3.3701, 0.0002], [13.4776, -3.3666, 3.3666], [13.4547, -3.344, 6.768], [13.4841, -0.0003, -0.0001], [13.4813, -0.0006, 3.3703], [13.4629, 0.0005, 6.7594], [13.4813, 3.37, -0.0001], [13.4774, 3.367, 3.3667], [13.4542, 3.3435, 6.7673], [13.4542, 6.7678, 3.3432], [13.4778, 6.7446, 6.7446], [16.8788, -6.7678, 6.7675], [16.8791, -3.3434, 3.3436], [16.8561, -3.3669, 6.7447], [16.8431, -0.0003, 0.0002], [16.8703, -0.0005, 3.3519], [16.8518, 0.0, 6.7407], [16.8786, 3.3436, 3.3435], [16.8554, 3.367, 6.7441], [16.8788, 6.7671, 6.7674], [20.2218, -3.3702, 6.7414], [20.2227, -0.0002, 3.3787], [20.2221, 0.0, 6.7384], [20.2221, 3.37, 6.7406], [23.5925, -0.0007, 6.7411], [11.7276, -8.4951, 1.6161], [5.0548, -1.6874, 1.6875], [5.0547, 1.6877, 1.6878], [15.1663, -8.4259, 5.0558], [15.1668, -5.0553, 1.6853], [8.4235, -5.0562, 1.6878], [8.428, -1.6825, 1.6826], [8.4233, -1.6876, 5.0561], [8.4281, 1.683, 1.6829], [8.4235, 1.6877, 5.0559], [18.6059, -8.495, 8.4954], [8.4238, 5.0562, 1.6878], [18.5374, -5.0556, 5.0555], [18.6062, -1.6158, 1.6161], [11.7986, -5.0561, 1.6878], [11.7961, -5.0553, 5.0554], [11.7935, -1.6826, 1.6827], [11.7987, -1.6877, 5.0566], [11.7271, -1.6161, 8.4943], [11.7941, 1.6826, 1.6827], [11.7988, 1.6875, 5.0558], [11.7269, 1.6158, 8.4953], [11.7987, 5.0563, 1.6871], [11.7962, 5.0559, 5.0557], [21.9098, -5.0562, 8.4235], [11.7273, 8.4953, 1.6153], [21.9098, -1.6878, 5.0552], [15.1669, -5.0552, 5.0556], [15.167, -5.0558, 8.426], [15.1672, -1.688, 1.6877], [15.1665, -1.6856, 5.0559], [15.1662, -1.6877, 8.4231], [15.167, 1.6874, 1.688], [15.1666, 1.6853, 5.0553], [15.1659, 1.6881, 8.4232], [15.1663, 5.0556, 1.6853], [15.1664, 5.0557, 5.0554], [15.1664, 5.0556, 8.426], [15.1669, 8.4257, 5.0554], [25.2785, -1.688, 8.4235], [18.5345, -5.0567, 8.4239], [18.5348, -1.6877, 5.055], [18.5392, -1.6827, 8.4285], [18.6061, 1.6157, 1.6163], [18.5344, 1.6874, 5.0547], [18.539, 1.683, 8.4279], [18.537, 5.0555, 5.0553], [18.5346, 5.056, 8.4235], [18.606, 8.4952, 8.4948], [21.9047, -1.6829, 8.4284], [21.91, 1.6875, 5.0551], [21.9051, 1.6827, 8.4279], [21.9095, 5.056, 8.4235], [25.2782, 1.6875, 8.4234]]}}}, {"form": 2, "energy, eV": {"r²SCAN": 0.64, "PBEsol": 0.66, "RPBE": 0.55}, "in r²SCAN": {"parts": ["Sc vacancy", {"part": "Sc on Al's site", "moment": 0.34}], "the parts' distances from each other, from an antisite's lattice site": [2.92]}}, {"form": 3, "energy, eV": {"r²SCAN": 1.64, "PBEsol": 1.7, "RPBE": 1.42}, "in r²SCAN": {"parts": ["Sc vacancy", "Al on Sc's site", "Sc on Al's site", "Sc on Al's site"], "the parts' distances from each other, from an antisite's lattice site": [3.37, 2.92, 2.92, 2.92, 2.92, 4.77]}}], "hops, with energies likewise": [{"hop": 1, "from form": 2, "to form": 1, "moves": ["Sc goes 2.55 Å along about ⟨111⟩, from Al's site to Sc's site"], "saddle, eV": {"r²SCAN": 0.98, "PBEsol": 0.92, "RPBE": 0.86}}, {"hop": 2, "from form": 3, "to form": 2, "moves": ["Sc goes 2.63 Å along about ⟨111⟩, from Al's site to Sc's site", "Al goes 2.55 Å along about ⟨1-11⟩, from Sc's site to Al's site"], "saddle, eV": {"r²SCAN": 2.03, "PBEsol": 1.99, "RPBE": 1.76}, "r²SCAN Vineyard prefactor from form 1, THz": 77.0}], "directions": {"in any direction": {"the hops in one period of r²SCAN's route, each in some orientation and sense": [2, 1, 1, 2], "limiting hop": {"r²SCAN": 2, "PBEsol": 2, "RPBE": 2}, "migration barrier, eV": {"r²SCAN": 2.03, "PBEsol": 1.99, "RPBE": 1.76, "spread": "0.27 eV, or 14% of their mean size"}, "activation energy, with its formation, eV": {"r²SCAN": 2.97, "PBEsol": 3.08, "RPBE": 2.55, "spread": "0.53 eV, or 19% of their mean size"}, "r²SCAN migration volume": 8.0, "rates": {"r²SCAN unstable mode, i THz": 2.8, "r²SCAN Vineyard prefactor from form 1, in the fixed cell, THz": 77.0, "modes too soft to be harmonic, which count as 1.0 THz, with a slightly unstable one negative": [0.6], "prefactor with thermal expansion, as used, THz": 520.0, "log10 of the passages over one such saddle each way, per second, over the number of defects in the lowest form": {"100 °C": {"r²SCAN": -12.7, "PBEsol": -12.2, "RPBE": -9.0, "spread": 3.7}, "300 °C": {"r²SCAN": -3.1, "PBEsol": -2.8, "RPBE": -0.7, "spread": 2.4}, "400 °C": {"r²SCAN": -0.5, "PBEsol": -0.2, "RPBE": 1.6, "spread": 2.1}}}, "log10 of the defect's own diffusion coefficient at 300 °C, in cm²/s": {"r²SCAN": -17.5, "PBEsol": -17.1, "RPBE": -15.1}, "limiting saddle, in r²SCAN": {"moving atoms": [{"element": "Sc", "off the straight line": 0.11, "neighbours": {"Al": "2 at 2.77, 1 at 2.79, 1 at 2.82, 2 at 3.32", "Sc": "2 at 2.98, 1 at 3.36, 2 at 3.44"}, "Bader charge": 1.19, "Bader volume": 14.0}, {"element": "Al", "off the straight line": 0.08, "neighbours": {"Al": "1 at 2.70, 1 at 2.72, 2 at 2.79, 2 at 2.99", "Sc": "1 at 2.82, 1 at 2.88, 1 at 3.18, 2 at 3.22"}, "Bader charge": -0.49, "Bader volume": 20.5}], "structure": {"elements, in order": "Al53Sc54", "positions": [[3.3302, -3.3313, -0.0091], [3.4045, -0.0223, 0.0579], [1.6453, -1.8399, 1.6437], [3.1068, 3.1213, 0.224], [6.7129, -6.723, -0.0083], [6.7716, -3.4321, -0.0131], [6.7775, -3.4156, 3.3648], [6.7702, -0.0016, -0.0832], [6.6481, 0.0055, 3.4015], [6.7446, 0.081, 6.7442], [6.7928, 3.4121, 0.0361], [6.7691, 3.3992, 3.306], [6.7217, 6.7373, 0.0505], [10.2028, -6.7962, 0.0921], [10.3351, -6.9898, 3.1065], [10.0933, -3.3022, -0.0193], [10.0992, -3.2908, 3.3818], [10.1617, -3.3738, 6.7213], [10.0477, -0.0261, -0.0637], [10.0786, -0.0332, 3.4156], [10.078, 0.0061, 6.7074], [10.1216, 3.3484, 0.0106], [10.1162, 3.3577, 3.3478], [10.1014, 3.3869, 6.7122], [10.1674, 6.7787, 0.0546], [10.1044, 6.7807, 3.3309], [13.2258, -7.0274, 3.1145], [13.4188, -6.7133, 6.7687], [13.4917, -3.2912, -0.0136], [13.4749, -3.3005, 3.3651], [13.4031, -3.3856, 6.7538], [13.5269, -0.0329, -0.0329], [13.5342, -0.041, 3.4229], [13.5453, -0.0445, 6.7016], [13.4592, 3.3577, 0.0048], [13.474, 3.3606, 3.3627], [13.4759, 3.4359, 6.6841], [13.4127, 6.8918, 3.3029], [13.4762, 6.695, 6.7778], [16.8894, -6.7587, 6.7776], [16.865, -3.3852, 3.2917], [16.865, -3.4639, 6.7536], [16.8188, 0.0046, -0.032], [16.8127, -0.0462, 3.4327], [16.846, -0.002, 6.7348], [16.7957, 3.4369, 3.3632], [16.8353, 3.4937, 6.7239], [16.8535, 6.6316, 6.7422], [20.2093, -3.4321, 6.7717], [20.281, -0.0231, 3.4042], [20.1381, -0.0002, 6.7704], [20.2567, 3.4107, 6.7924], [23.6252, 0.0072, 6.6484], [10.976, -9.36, 0.8646], [5.0766, -1.7165, 1.6344], [5.1425, 1.6664, 1.6207], [15.1071, -8.3234, 4.9947], [15.0508, -5.1249, 1.6945], [8.4838, -5.0914, 1.6992], [8.3795, -1.6684, 1.687], [8.3637, -1.7025, 5.0958], [8.4357, 1.6424, 1.6846], [8.404, 1.7071, 5.0395], [18.674, -8.4781, 8.5637], [8.4622, 5.0771, 1.6731], [18.5255, -5.0557, 5.0276], [18.6629, -1.5623, 1.6262], [11.7916, -4.9218, 1.6804], [11.8057, -5.126, 4.9406], [11.7813, -1.6238, 1.6699], [11.7995, -1.6756, 5.0848], [11.7377, -1.5613, 8.5504], [11.7933, 1.6379, 1.682], [11.8065, 1.6808, 5.036], [11.8512, 1.67, 8.2812], [11.8105, 5.0883, 1.6991], [11.7852, 5.0864, 5.0195], [21.9213, -5.0928, 8.4826], [13.2984, 10.1559, 3.1871], [21.8571, -1.7154, 5.0785], [15.1077, -5.1099, 4.9962], [15.1393, -5.0561, 8.414], [15.1946, -1.6768, 1.6879], [15.2044, -1.7737, 5.0932], [15.1596, -1.7218, 8.4178], [15.1474, 1.6807, 1.6951], [15.1878, 1.716, 5.0753], [15.1524, 1.7479, 8.4209], [15.1301, 5.0869, 1.6739], [15.1151, 5.1197, 5.0036], [15.0987, 4.9871, 8.5298], [15.1565, 8.3967, 5.0455], [25.3181, -1.7025, 8.3635], [18.5777, -5.1138, 8.4664], [18.5294, -1.7217, 5.0484], [18.4984, -1.7262, 8.3871], [18.3926, 1.6695, 1.7402], [18.5315, 1.7475, 5.0401], [18.503, 1.7419, 8.3929], [18.641, 4.9873, 4.9872], [18.5679, 5.1099, 8.4567], [18.5628, 8.446, 8.4513], [21.9094, -1.6674, 8.3785], [21.843, 1.6664, 5.1421], [21.9069, 1.6426, 8.4355], [21.8952, 5.0757, 8.4607], [25.2633, 1.7072, 8.4048]]}}}}, "for reference, copper's vacancy, calculated alike": {"migration barrier, eV": {"r²SCAN": 0.81, "PBEsol": 0.82, "RPBE": 0.69}, "activation energy, with its formation, eV": {"r²SCAN": 1.96, "PBEsol": 2.07, "RPBE": 1.68}}, "run_times": ["r²SCAN relaxation of the crystal, and its stresses in each functional, in our DFT code (2 atoms): 22 s on 16 vCPUs (AMD EPYC).", "r²SCAN relaxation in our DFT code (108 atoms): 13 s on 16 vCPUs (AMD EPYC).", "r²SCAN single point, with a search for lower electronic states, in our DFT code (108 atoms): 353 s on 16 vCPUs (AMD EPYC).", "PBEsol single point, with a search for lower electronic states, in our DFT code (108 atoms): 149 s on 16 vCPUs (AMD EPYC).", "RPBE single point, with a search for lower electronic states, in our DFT code (108 atoms): 196 s on 16 vCPUs (AMD EPYC).", "r²SCAN vibrations in our DFT code, 4 runs (107 to 108 atoms): 9 to 304 s each on one H200.", "search for forms and paths on a learned potential (107 atoms): 267 s on 16 vCPUs (AMD EPYC).", "r²SCAN single points on proposed structures in our DFT code, 2 runs (107 atoms): 181 to 215 s each on 16 vCPUs (AMD EPYC).", "r²SCAN relaxation in our DFT code, 3 runs (107 atoms): 7 to 10 s each on one H200.", "r²SCAN climbing-image elastic band in our DFT code, 2 runs (107 atoms): 23 to 24 s each on one H200.", "r²SCAN single point, with a search for lower electronic states, in our DFT code, 5 runs (107 atoms): 16 to 30 s each on one H200.", "PBEsol single point, with a search for lower electronic states, in our DFT code, 5 runs (107 atoms): 14 to 18 s each on one H200.", "RPBE single point, with a search for lower electronic states, in our DFT code, 5 runs (107 atoms): 13 to 17 s each on one H200."]}